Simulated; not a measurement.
{"formula": "Sc2TaIr9", "space_group": "P4/mmm", "property": "plasma frequency and Fermi velocity", "method": {"name": "r²SCAN", "program": "The DFT code and BoltzTraP2 26.3.1", "known_error": "In our tests on 28 metals, its plasma frequencies missed the measured ones by 13% in the median and were mostly too high, most of all in the magnets Fe and FeSn, at 1.7 and 2.6 times the measured."}, "notes": ["BoltzTraP2 interpolated the bands from 5066 irreducible k-points. The sums over the Fermi surface are at 300 K, without spin–orbit coupling. The plasma frequency is Drude's, unscreened. All electrons are taken to have one mean free path λ, which isn't calculated. Correlations that make electrons heavier are left out."], "values": {"plasma_frequency_eV": 5.23, "rms_fermi_velocity_1e5_m_per_s": 4.11, "resistivity_times_mean_free_path_1e-16_ohm_m2": 8.53, "lowest_plasma_frequency_eV": 4.8, "highest_plasma_frequency_eV": 5.43, "resistivity_times_mean_free_path_along_best_axis_1e-16_ohm_m2": 7.8, "resistivity_times_mean_free_path_along_worst_axis_1e-16_ohm_m2": 10.5}, "structure": {"cell": {"a": 3.911, "c": 11.742}, "sites": [["Sc", "2g", 0, 0, 0.3333], ["Ta", "1a", 0, 0, 0], ["Ir", "1c", 0.5, 0.5, 0], ["Ir", "2e", 0, 0.5, 0.5], ["Ir", "2h", 0.5, 0.5, 0.3324], ["Ir", "4i", 0, 0.5, 0.1622]], "relaxed_in": "r²SCAN", "starting_structure": "a guess, made by putting other elements into another crystal's structure, and relaxing or resizing it with learned potentials"}, "ground_state": {"method": "r²SCAN", "program": "dft", "energy_above_hull_meV_per_atom": 9, "magnetic_order": "none"}, "notes_on_the_results": {"notes": ["The plasma frequency is 5.43 eV in the ab plane and 4.80 along c, with a root mean square of 5.23. On their own k-mesh, these sums have 0.93 states per eV and atom at the Fermi level.", "The resistivity times λ is 7.80 × 10⁻¹⁶ Ω m² in the ab plane and 10.5 along c, with a harmonic mean of 8.53."]}, "run_times": {"this_property": ["r²SCAN single point with band energies (12 atoms, 256 k-points, bands at 56 k-points): 28 s on 4 vCPUs (AMD EPYC).", "r²SCAN single point with band energies, 16 runs (12 atoms, 256 k-points): from 13 s (bands at 126 k-points) to 35 s (bands at 844 k-points) on 16 vCPUs (AMD EPYC), summing to 6.7 min.", "BoltzTraP2, band interpolation and Boltzmann transport, 5 runs (12 atoms, 15 bands): from 6 s (56 irreducible k-points) to 44 s (1,836 irreducible k-points) on 4 vCPUs (AMD EPYC), summing to 87 s.", "BoltzTraP2, band interpolation and Boltzmann transport (12 atoms, 15 bands, 5,066 irreducible k-points): 2.4 min on 32 vCPUs (AMD EPYC).", "Together these used 3.2 vCPU-hours."]}}